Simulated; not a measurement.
{"subject": "a clean grain boundary", "material": "NiAl (CsCl type)", "boundary": "Σ33 (225)[1-10] symmetric tilt boundary", "method": "Plane-wave PAW DFT in our DFT code, at 0 K, without vibrations or spin–orbit coupling. The cell is a periodic bicrystal of 92 atoms, with two equivalent boundaries about 12 Å apart. r²SCAN relaxed its atoms (to 0.01 eV/Å, from a shaken start in place of the program's test for saddles) and its third vector, with the other two held at r²SCAN's bulk lattice. The boundary's energy is the bicrystal's excess over the perfect crystal, on the same k-points in the plane. The work of separation is the energy to part one boundary into two faces in 2 times its repeat, so it has no plastic work and no larger reconstruction. The faces are as the cut leaves them, and may keep part of the boundary. They may also be rough, or rebuild within that repeat as they relax. r²SCAN relaxed the faces on a coarser mesh, and their energy is on one as fine as the bicrystal's. The values in PBEsol and RPBE are single points on r²SCAN's structures, scaled evenly to each method's own bulk volume. The bicrystal's mesh has 72 k-points, a Gaussian smearing of 0.15 eV is extrapolated to none, and the smooth cutoff's middle is 480 eV in r²SCAN, 450 eV in PBEsol and 450 eV in RPBE. The search for lower electronic states was on for these energies.", "search": "Potentials only proposed the structures. 3,431 trials, many with annealing, varied the grains' slide and the boundary's number of atoms, in repeats of up to 2 coincidence cells, at the crystal's own composition. Most ran on the learned potential NEP89, and the learned potential PET-MAD ranked the best. The first two searches, which were independent, ended on the same energy. r²SCAN relaxed 5 candidates, and this is the lowest that ended soundly, or the simplest within 0.003 J/m² plus 0.7% of it. The cut is the weakest that the potential found in 742 trials, in the boundary's own repeat and a larger one. It tried flat and wavy cuts, and others from annealing which side each atom goes to, on a fitted count of broken bonds.", "lab_check": "Our energies of conducting compounds' boundaries have no lab check, as we found no usable measurement.", "our_tests": "These are of samples from all our crystals. Of 62 boundaries searched again, about three times as long and from other seeds, 4 fell by 3 to 5% in energy and no other by over 1%. In 30, grains 1.7 times as thick changed the energy by 1.3% on average (at most 6.5%), and the excess volume by 0.03 Å (10% of its mean). Relaxing 13 again, with no symmetry and the program's own tolerances and test for saddles, left 12 within 0.5%, while one grain of the other transformed. On six, VASP's r²SCAN was within 3% of our DFT code's in the work of separation, and in the energy within 4%, or 0.003 J/m² for a twin of 0.02.", "doubts": ["Its work of separation is an upper bound, as a larger repeat or a further search may find a weaker cut.", "Some of these results are doubtful; see the notes after them."], "geometry": {"relation": "The upper grain is the lower one turned by 180° about the boundary's normal.", "disorientation_deg": 59.0, "lower_grain's_directions": {"x": "[1-10]", "y": "[55-4]"}, "r²SCAN_lattice_constants_A": [2.864, 2.864, 2.864], "in_series": ["symmetric tilt about [1-10], at 59.0° (the tilt angle, which is 0° on (001))"]}, "boundary_energy_J_m2": {"r²SCAN": 1.01, "PBEsol": 0.956, "RPBE": 0.842}, "work_of_separation_J_m2": {"r²SCAN": 3.42, "PBEsol": 3.56, "RPBE": 2.78}, "agreement": "The methods agree on the sign of the boundary's energy, and span 17% of r²SCAN's value. The methods agree on the sign of the work of separation, and span 23% of r²SCAN's value.", "r²SCAN_plain_faces": {"about": "r²SCAN relaxed the perfect crystal's slab, 14 Å thick or more and in its smallest repeat, at the flat cut on this plane that the potential found weakest. Where the grains' planes differ, it's the mean of their two slabs. The work to those faces is the work of that cleaving less the boundary's energy.", "work_of_cleaving_the_perfect_crystal_J_m2": 4.57, "work_of_separation_to_those_faces_J_m2": 3.56}, "r²SCAN_form": {"about": "A bond joins unlike atoms within 3.1 Å, so any between like atoms go uncounted. An atom is disturbed if its nearest shells, of twelve or more atoms, lie, as a root mean square, over a tenth of the shortest bond from their places in either grain. A hole's radius is the distance from its middle to the nearest nucleus. Counts are for one boundary.", "excess_volume_A3_per_A2": 0.26, "repeat_in_coincidence_cells": 1, "repeat's_area_A2": 47.1, "the_boundary's_plane_is": "a mirror", "disturbed_atoms_per_nm2": 40.3, "net_bonds_missing_per_nm2": 8.5, "bonds_cut_in_separation_per_nm2": 34.0, "shortest_distances_A": {"bicrystal": {"Al–Al": 2.62, "Al–Ni": 2.29, "Ni–Ni": 2.42}, "bulk": {"Al–Al": 2.86, "Al–Ni": 2.48, "Ni–Ni": 2.86}}, "roomiest_hole's_radius_A": {"bicrystal": 2.04, "bulk": 1.6}}, "r²SCAN_sites": {"about": "The 12 most disturbed of the boundary's unlike sites, and then the bulk's.", "columns": ["element", "height_over_the_boundary_A", "in_each_repeat", "bonds", "shortest_bond_A", "mean_bond_A", "voronoi_volume_A3", "bader_charge_e"], "rows": [["Al", 0.0, 1, 7, 2.29, 2.38, 11.1, 1.78], ["Al", 0.0, 1, 9, 2.51, 2.77, 14.9, 1.54], ["Al", 0.0, 1, 8, 2.43, 2.51, 12.4, 1.83], ["Ni", 0.0, 1, 8, 2.5, 2.56, 13.0, -1.74], ["Ni", 0.0, 1, 8, 2.35, 2.48, 11.9, -2.12], ["Ni", 1.21, 2, 7, 2.33, 2.46, 11.6, -1.84], ["Al", 1.38, 2, 7, 2.44, 2.5, 12.9, 1.69], ["Al", 1.31, 2, 7, 2.42, 2.47, 12.1, 1.82], ["Ni", 1.29, 2, 7, 2.44, 2.5, 12.3, -1.64], ["Ni", 1.97, 2, 8, 2.29, 2.56, 12.2, -1.88], ["Ni", 2.52, 2, 8, 2.44, 2.56, 12.5, -1.48], ["Al", 3.29, 2, 8, 2.33, 2.47, 11.7, 1.95], ["Ni", "bulk", null, 8, 2.48, 2.48, 11.7, -1.94], ["Al", "bulk", null, 8, 2.48, 2.48, 11.7, 1.94]]}, "r²SCAN_other_forms": [{"repeat_in_coincidence_cells": 1, "boundary_energy_J_m2": 1.088, "excess_volume_A3_per_A2": 0.25}, {"repeat_in_coincidence_cells": 1, "boundary_energy_J_m2": 1.108, "excess_volume_A3_per_A2": 0.28}], "r²SCAN_structure": {"about": "The relaxed bicrystal, in Cartesian Å. One boundary lies at z = 11.72, and the other at about 0.", "cell": [[4.05, 0.0, 0.0], [2.025, 11.633, 0.0], [0.0, 0.0, 23.45]], "atoms": ["Al 2.02 3.48 0.00", "Al 4.05 10.33 0.00", "Al 4.05 5.32 0.00", "Ni 2.02 1.12 0.00", "Ni 4.05 7.82 0.00", "Ni 4.05 2.91 1.21", "Ni 2.02 9.52 1.29", "Al 4.05 0.45 1.31", "Al 2.02 7.05 1.38", "Ni 2.02 4.64 1.97", "Al 2.02 2.14 2.33", "Ni 4.05 11.25 2.34", "Al 4.05 8.79 2.43", "Ni 4.05 6.31 2.52", "Al 4.05 3.96 3.29", "Ni 4.05 1.47 3.53", "Al 2.02 10.57 3.57", "Ni 2.02 8.08 3.66", "Al 2.02 5.66 4.09", "Ni 2.02 3.23 4.56", "Al 2.02 0.71 4.67", "Ni 4.05 9.86 4.75", "Al 4.05 7.36 4.92", "Ni 4.05 4.93 5.51", "Al 4.05 2.49 5.77", "Ni 0.00 0.00 5.86", "Al 2.02 9.14 5.96", "Ni 2.02 6.71 6.21", "Al 2.02 4.27 6.81", "Ni 2.02 1.77 6.97", "Al 4.05 10.92 7.05", "Ni 4.05 8.41 7.17", "Al 4.05 5.97 7.64", "Ni 4.05 3.56 8.06", "Al 4.05 1.07 8.16", "Ni 2.02 10.16 8.20", "Al 2.02 7.68 8.44", "Ni 2.02 5.32 9.21", "Al 2.02 2.85 9.29", "Ni 2.02 0.38 9.38", "Al 4.05 9.50 9.40", "Ni 4.05 7.00 9.75", "Al 4.05 4.58 10.35", "Al 2.02 11.19 10.42", "Ni 4.05 2.11 10.44", "Ni 2.02 8.72 10.52", "Al 4.05 8.15 11.72", "Al 2.02 1.30 11.72", "Al 2.02 6.32 11.72", "Ni 4.05 10.51 11.72", "Ni 2.02 3.81 11.72", "Ni 2.02 8.72 12.93", "Ni 4.05 2.11 13.01", "Al 2.02 11.19 13.03", "Al 4.05 4.58 13.10", "Ni 4.05 7.00 13.70", "Al 4.05 9.50 14.05", "Ni 2.02 0.38 14.07", "Al 2.02 2.85 14.16", "Ni 2.02 5.32 14.24", "Al 2.02 7.68 15.01", "Ni 2.02 10.16 15.25", "Al 4.05 1.07 15.29", "Ni 4.05 3.56 15.39", "Al 4.05 5.97 15.81", "Ni 4.05 8.41 16.28", "Al 4.05 10.92 16.40", "Ni 2.02 1.77 16.48", "Al 2.02 4.27 16.64", "Ni 2.02 6.71 17.24", "Al 2.02 9.14 17.49", "Ni 0.00 0.00 17.59", "Al 4.05 2.49 17.68", "Ni 4.05 4.93 17.94", "Al 4.05 7.36 18.53", "Ni 4.05 9.86 18.70", "Al 2.02 0.71 18.78", "Ni 2.02 3.23 18.89", "Al 2.02 5.66 19.36", "Ni 2.02 8.08 19.79", "Al 2.02 10.57 19.88", "Ni 4.05 1.47 19.92", "Al 4.05 3.96 20.16", "Ni 4.05 6.31 20.93", "Al 4.05 8.79 21.02", "Ni 4.05 11.25 21.11", "Al 2.02 2.14 21.12", "Ni 2.02 4.64 21.48", "Al 2.02 7.05 22.07", "Al 4.05 0.45 22.14", "Ni 2.02 9.52 22.16", "Ni 4.05 2.91 22.24"]}, "notes_on_the_results": {"doubts": ["Few or none of the search's random starts led straight to this form, so a lower one may well exist.", "The grains are distorted even in their middles (an atom's neighbours lie up to 0.23 Å from their places), so the two boundaries interact. ", "Its other forms may differ from it only in their grains' thickness."]}, "run_times": ["search for the boundary's low forms, on the learned potential NEP89 (in LAMMPS) and the learned potential PET-MAD, 4 runs: 1,074 to 1,509 s each on 16 vCPUs (AMD EPYC, Intel Xeon).", "r²SCAN relaxation of the bulk, in our DFT code (2 atoms): 13 s on 16 vCPUs (AMD EPYC).", "r²SCAN relaxation of one form of the boundary, with single points of it and of the perfect crystal, in our DFT code, 4 runs (92 to 96 atoms): 162 to 227 s each on 16 vCPUs (AMD EPYC, Intel Xeon).", "r²SCAN relaxation of one form of the boundary, with single points of it and of the perfect crystal, in our DFT code (200 atoms): 426 s on 32 vCPUs (AMD EPYC).", "r²SCAN single points of the bicrystal and the perfect crystal, in our DFT code, 3 runs (92 to 96 atoms): 974 to 1,302 s each on 16 vCPUs (AMD EPYC, Intel Xeon).", "search for the weakest cut, on the learned potential PET-MAD, 2 runs (92 to 184 atoms): 86 to 89 s each on 16 vCPUs (AMD EPYC, Intel Xeon).", "r²SCAN relaxation and single point of the cleaved cell, in our DFT code, 2 runs (92 atoms): 758 to 973 s each on 32 vCPUs (AMD EPYC).", "search for the weakest cut, by annealing on broken bonds and then on the learned potential PET-MAD, 2 runs (92 to 184 atoms): 111 to 145 s each on 16 vCPUs (Intel Xeon).", "r²SCAN relaxation and single point of the cleaved cell, in our DFT code, 2 runs (58 to 184 atoms): 34 to 62 s each on one H100.", "PBEsol relaxation of the bulk, in our DFT code (2 atoms): 12 s on 16 vCPUs (AMD EPYC).", "PBEsol single points of the bicrystal and the perfect crystal, in our DFT code (92 atoms): 346 s on 16 vCPUs (AMD EPYC).", "PBEsol single point of the cleaved cell, in our DFT code (184 atoms): 29 s on one H100.", "RPBE relaxation of the bulk, in our DFT code (2 atoms): 17 s on 16 vCPUs (AMD EPYC).", "RPBE single points of the bicrystal and the perfect crystal, in our DFT code (92 atoms): 441 s on 16 vCPUs (AMD EPYC).", "RPBE single point of the cleaved cell, in our DFT code (184 atoms): 30 s on one H100.", "search for the perfect crystal's weakest flat cut, on the learned potential PET-MAD (58 atoms): 32 s on 8 vCPUs (AMD EPYC)."]}